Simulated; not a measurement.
{"material": "P6₃/mmc Zr(10-11) on R-3m NaN₃(01-12)", "family": "metals on semiconductors and insulators", "design": {"substrate": "NaN3", "film": "Zr", "fit": 1}, "method": "One abrupt interface between two stoichiometric slabs in vacuum, at 0 K, with the film strained to the substrate. Indices are on the axes of each space group's standard setting. Each crystal was relaxed beforehand in r²SCAN+rVV10 in VASP. The learned potential PET-MAD ranked its faces and endings, and with D3 chose the arrangement, and but for magnetic metals and some other magnets set the film's thinning and inner displacements and each slab's far face, which DFT holds as they are. r²SCAN+rVV10 in our DFT code (PAW, 480 eV, dipole correction) relaxed up to 6 Å on each side of the interface, and the same atoms of each slab alone, for up to three pairs of endings. The values are those of the pair with the highest work of separation less the cost of its two cuts, which is the potential's less what the bare slabs gain in DFT. Band edges are those of the unstrained bulk crystals in HSE06, plus any spin–orbit shift from r²SCAN in VASP, lined up by the atoms' potentials in each slab's middle, and followed to the interface along any field there.", "check_against_measurements": {"summary": "The barriers were compared with published measurements on 249 pairs, whatever face was measured and with a pair's two barriers related by its measured gap, and were 0.45 eV off for electrons and 0.53 for holes (root mean square), with the largest misses on wide gaps. Their differences between two substrates under one metal beat predicting none, though for electrons only narrowly without the gaps of over 5 eV, but those between two metals on one substrate didn't: they were 0.44 eV off against 0.38, though 70% of those measured at 0.2 eV or more had the right sign. The works were compared with those of 62 pairs, mostly from liquid drops on ceramics or glass and then raised by 28% (the median by which the solid metals' calculated surface energies exceed their liquids' measured surface tensions), and were 0.76 J/m² too high on average, most of all on nitrides, SiC and diamond, and their differences were worse than predicting none (1.04 against 0.54 J/m²). The dipole is unchecked. Where two metals' barriers were calculated to differ by 0.65 eV or more, the measured difference was typically a third of that, so a ranking of metals is the calculation's, and may not hold in real contacts. The 25 electron barriers that were calculated at 0.6 eV or less, with 1.5 eV or more for holes, were 0.5 eV too low on average. About a fifth of the library was added after this comparison: most of its magnets, ordered alloys and semimetals, every crystal of over 24 atoms, and those with Pr, Nd or a noble gas. Eleven electron barriers with those metals, seven of them Cr's, were then 0.77 eV off, or 0.43 without Cr on BN, which was 2.2 eV too low. Three more were stopped unfinished.", "properties": {"electron barrier": {"bar": "missed, with an error in a change of substrate of 0.63 eV, against a bar of 0.40 and 1.31 for predicting no change", "least_change_taken_as_resolved": "0.65 eV"}, "hole barrier": {"bar": "missed, with an error in a change of substrate of 0.80 eV, against a bar of 0.40 and 1.71 for predicting no change", "least_change_taken_as_resolved": "0.8 eV"}}, "failed": {"a barrier's change between two metals on one substrate": "an error of 0.44 eV, against a bar of 0.40 and 0.38 for predicting no change", "work of separation": "an error in a change of 1.04 J/m², against a bar of 0.45 and 0.54 for predicting no change"}}, "known_limit": "Against measurements of liquid metals on crystals with a gap, this method's works of separation did worse than predicting no change. They are those of ideal, clean faces, and can be many times the measured ones, above all on diamond, SiC and nitrides. Our DFT code often warns that a k-mesh, which is shifted off Γ, lacks the crystal's symmetry. For 107 bulk crystals with that warning, the HSE06 gaps were within 0.1 eV of VASP's. Its effect on the slabs is untested.", "warnings": ["Nothing tests how far the two crystals would react in time, or whether this interface could be grown. Other faces, endings or oxygen contents can give very different values."], "caution": "Some of these results are doubtful; see the notes after them.", "substrate": {"formula": "NaN3", "space_group": "R-3m", "lattice_lengths_A": [3.551, 3.551, 15.253], "face": "(01-12)", "cells_in_the_ending": 1, "outer_planes_before_relaxing": "N, NaN at 0.4 Å, N at 0.9 Å, N at 2.9 Å", "on_the_relaxed_bare_face": "each element's outermost atom lies at a depth of 0.0 Å for N and 0.3 Å for Na", "hse06_gap_eV": 5.24, "r2scan_rvv10_gap_without_spin_orbit_coupling_eV": 4.34, "spin_orbit_coupling_included": false, "bare_ionisation_energy_eV": 5.93, "bare_electron_affinity_eV": 0.69}, "film": {"formula": "Zr", "space_group": "P6_3/mmc", "lattice_lengths_A": [3.236, 3.236, 5.14], "face": "(10-11)", "cells_in_the_ending": 1, "outer_planes_before_relaxing": "Zr, Zr at 0.4 Å, Zr at 2.5 Å, Zr at 2.9 Å", "note": "The lattice lengths are the unstrained crystal's, and the bare levels the strained film's.", "bare_work_function_eV": 3.79}, "fit": "6 cells of Zr(10-11) on 6 of NaN₃(01-12), with [1-210] along [20-2-1], in 116.8 Å² and 228 atoms; the film is strained by +2.0% and +0.7% in the plane and −1.3% along its normal", "values": {"electron_barrier_eV": 1.79, "hole_barrier_eV": 3.44, "work_of_separation_J_per_m2": 3.01, "shortest_distance_across_A": 1.99, "interface_dipole_eV": 1.3}, "standard_errors": {}, "definitions": {"electron_barrier_eV": "The substrate's conduction edge less the Fermi level.", "hole_barrier_eV": "The Fermi level less the substrate's valence edge.", "work_of_separation_J_per_m2": "The energy to part the interface into two relaxed slabs, with the film still strained.", "shortest_distance_across_A": "The shortest distance between an atom of the substrate and one of the film.", "interface_dipole_eV": "How far joining raises the film's levels against the substrate's, from where a common vacuum level puts them."}, "search": ["the learned potential PET-MAD, with D3's dispersion, relaxed 32 placings, and has a work of separation of 1.61 J/m² for this one", "NaN₃ ends, before relaxing and in one cell of its face, in N, NaN at 0.4 Å, N at 0.9 Å, N at 2.9 Å", "Zr ends, before relaxing and in one cell of its face, in Zr, Zr at 0.4 Å, Zr at 2.5 Å, Zr at 2.9 Å"], "other_endings": [], "bonding": "shortest distance across 1.99 Å (Zr–N, the film's atom first); contacts within 1.17 times their covalent radii and 0.7 Å of both atoms' shortest: Zr–N 28.2 per nm² at 1.99–2.59 Å", "structure": {"cell_A": [[3.551, 5.482, 0.0], [-14.206, 10.964, 0.0], [0.0, 0.0, 44.8]], "symbols": "N Na N N N Na N N N Na N N N Na N N N Na N N N Na N N N Na N N N Na N N N Na N N N Na N N N Na N N N Na N N N Na N N N Na N N N Na N N N Na N N N Na N N N Na N N N Na N N N Na N N N Na N N N Na N N N Na N N N Na N N N Na N N N Na N N N Na N N N Na N N N Na N N N Na N N N Na N N N Na N N N Na N N N Na N N N Na N N N Na N N N Na N N N Na N N N Na N N N Na N N N Na N N N Na N N Zr Zr Zr Zr Zr Zr Zr Zr Zr Zr Zr Zr Zr Zr Zr Zr Zr Zr Zr Zr Zr Zr Zr Zr Zr Zr Zr Zr Zr Zr Zr Zr Zr Zr Zr Zr Zr Zr Zr Zr Zr Zr Zr Zr Zr Zr Zr Zr Zr Zr Zr Zr Zr Zr Zr Zr Zr Zr Zr Zr", "substrate_atoms": 168, "positions_from_the_learned_potential_A": [[-8.89, 13.32, 7.21], [-10.66, 14.91, 7.55], [-8.89, 12.2, 7.5], [-8.88, 11.06, 7.8], [-10.67, 14.53, 9.99], [-12.43, 10.69, 10.32], [-10.66, 13.43, 10.37], [-10.65, 12.32, 10.76], [-12.43, 10.2, 12.76], [-10.65, 11.84, 13.2], [-8.88, 14.59, 13.2], [-8.88, 13.49, 13.64], [-10.65, 11.35, 15.61], [-8.88, 13.0, 16.06], [-10.65, 15.74, 16.06], [-10.65, 14.64, 16.5], [-8.88, 12.5, 18.47], [-10.65, 14.15, 18.91], [-8.88, 11.4, 18.91], [-12.43, 10.31, 19.35], [-10.62, 13.56, 21.44], [-12.44, 9.83, 21.73], [-10.62, 12.51, 21.95], [-10.63, 11.46, 22.49], [-8.94, 14.39, 24.3], [-11.03, 10.95, 24.87], [-9.34, 13.64, 25.09], [-9.76, 12.84, 25.88], [-5.34, 7.84, 7.21], [-7.11, 9.43, 7.55], [-5.34, 6.71, 7.5], [-5.33, 5.57, 7.8], [-7.11, 9.05, 9.99], [-5.33, 10.69, 10.32], [-7.11, 7.95, 10.37], [-7.1, 6.84, 10.76], [-5.33, 10.2, 12.76], [-7.1, 6.36, 13.2], [-5.33, 9.1, 13.2], [-5.33, 8.01, 13.64], [-7.1, 5.87, 15.61], [-5.33, 7.51, 16.06], [-7.1, 10.25, 16.06], [-7.1, 9.16, 16.5], [-5.33, 7.02, 18.47], [-7.1, 8.66, 18.91], [-5.33, 5.92, 18.91], [-5.33, 10.31, 19.35], [-7.08, 8.21, 21.49], [-5.28, 9.92, 21.74], [-7.05, 7.17, 22.01], [-7.03, 6.11, 22.54], [-5.29, 9.4, 24.2], [-6.85, 5.55, 24.89], [-5.62, 8.65, 25.02], [-6.0, 7.89, 25.87], [-8.89, 7.84, 7.21], [-10.66, 9.43, 7.55], [-5.34, 12.2, 7.5], [-5.33, 11.06, 7.8], [-10.67, 9.05, 9.99], [-8.88, 10.69, 10.32], [-7.11, 13.43, 10.37], [-7.1, 12.32, 10.76], [-8.88, 10.2, 12.76], [-7.1, 11.84, 13.2], [-8.88, 9.1, 13.2], [-8.88, 8.01, 13.64], [-7.1, 11.35, 15.61], [-8.88, 7.51, 16.06], [-10.65, 10.25, 16.06], [-10.65, 9.16, 16.5], [-8.88, 7.02, 18.47], [-10.65, 8.66, 18.91], [-5.33, 11.4, 18.91], [-8.88, 10.31, 19.35], [-10.6, 8.24, 21.4], [-8.82, 9.94, 21.61], [-7.09, 12.66, 21.87], [-7.12, 11.59, 22.37], [-8.65, 9.53, 24.17], [-7.01, 11.62, 24.74], [-9.08, 8.52, 24.03], [-9.36, 7.97, 26.87], [-1.79, 7.84, 7.21], [-3.56, 9.43, 7.55], [-1.79, 6.71, 7.5], [-1.78, 5.57, 7.8], [-3.56, 9.05, 9.99], [-5.33, 5.21, 10.32], [-3.56, 7.95, 10.37], [-3.55, 6.84, 10.76], [-5.33, 4.72, 12.76], [-3.55, 6.36, 13.2], [-1.78, 9.1, 13.2], [-1.78, 8.01, 13.64], [-3.55, 5.87, 15.61], [-1.78, 7.51, 16.06], [-3.55, 10.25, 16.06], [-3.55, 9.16, 16.5], [-1.78, 7.02, 18.47], [-3.55, 8.66, 18.91], [-1.78, 5.92, 18.91], [-5.33, 4.83, 19.35], [-3.57, 8.16, 21.41], [-5.33, 4.36, 21.69], [-3.55, 7.08, 21.86], [-3.53, 6.0, 22.32], [-1.76, 9.15, 24.07], [-3.5, 5.37, 24.58], [-1.77, 8.13, 24.63], [-1.79, 7.1, 25.21], [-12.44, 13.32, 7.21], [-0.01, 3.95, 7.55], [-12.44, 12.2, 7.5], [-12.44, 11.06, 7.8], [-0.01, 3.57, 9.99], [1.77, 5.21, 10.32], [-0.0, 2.47, 10.37], [0.0, 1.36, 10.76], [1.78, 4.72, 12.76], [0.0, 0.88, 13.2], [1.78, 3.62, 13.2], [-12.43, 13.49, 13.64], [0.0, 0.38, 15.61], [-12.43, 13.0, 16.06], [0.0, 4.77, 16.06], [0.0, 3.68, 16.5], [-12.43, 12.5, 18.47], [0.0, 3.18, 18.91], [-12.43, 11.4, 18.91], [1.78, 4.83, 19.35], [-0.01, 2.59, 21.41], [1.77, 4.35, 21.61], [-0.05, 1.54, 21.93], [-0.08, 0.5, 22.48], [1.73, 3.18, 23.81], [-0.25, 0.28, 24.89], [-12.36, 13.1, 24.16], [0.92, 1.79, 26.76], [-1.79, 2.36, 7.21], [-3.56, 3.95, 7.55], [1.77, 6.71, 7.5], [1.77, 5.57, 7.8], [-3.56, 3.57, 9.99], [-1.78, 5.21, 10.32], [-0.0, 7.95, 10.37], [0.0, 6.84, 10.76], [-1.78, 4.72, 12.76], [0.0, 6.36, 13.2], [-1.78, 3.62, 13.2], [-1.78, 2.53, 13.64], [0.0, 5.87, 15.61], [-1.78, 2.03, 16.06], [-3.55, 4.77, 16.06], [-3.55, 3.68, 16.5], [-1.78, 1.53, 18.47], [-3.55, 3.18, 18.91], [1.78, 5.92, 18.91], [-1.78, 4.83, 19.35], [-0.02, 8.03, 21.45], [-1.81, 4.28, 21.71], [0.0, 6.98, 21.96], [0.02, 5.92, 22.48], [-1.89, 3.39, 24.3], [-0.16, 5.21, 24.76], [-2.01, 2.55, 25.12], [-2.11, 1.71, 25.95], [-6.2, 6.26, 37.59], [-9.0, 8.02, 37.17], [-4.61, 11.06, 35.35], [-7.36, 12.78, 34.85], [-8.45, 7.68, 32.87], [-3.47, 10.32, 32.44], [-7.0, 12.49, 30.51], [-7.37, 6.87, 30.01], [-3.09, 9.92, 28.31], [-5.86, 11.66, 27.83], [-10.35, 10.83, 37.59], [-13.15, 12.59, 37.17], [-12.3, 10.15, 35.35], [-0.85, 0.9, 34.85], [-12.59, 12.25, 32.87], [-11.16, 9.41, 32.44], [-0.46, 0.76, 30.44], [-11.37, 11.58, 30.01], [-10.65, 9.09, 28.09], [-13.37, 11.02, 27.86], [-0.28, 4.44, 37.59], [-3.09, 6.2, 37.17], [-2.24, 3.75, 35.35], [-4.99, 5.47, 34.85], [-2.53, 5.86, 32.87], [-1.1, 3.01, 32.44], [-4.53, 5.28, 30.51], [-1.36, 5.04, 29.99], [-0.53, 2.9, 27.79], [-3.68, 4.27, 27.85], [-4.43, 9.01, 37.59], [-7.23, 10.76, 37.17], [-6.39, 8.32, 35.35], [-9.14, 10.04, 34.85], [-6.67, 10.42, 32.87], [-5.24, 7.58, 32.44], [-8.69, 9.79, 30.39], [-5.56, 9.48, 30.03], [-4.95, 7.1, 27.87], [-7.61, 8.87, 27.48], [-8.57, 13.57, 37.59], [-11.37, 15.33, 37.17], [-10.53, 12.89, 35.35], [0.92, 3.65, 34.85], [-10.81, 14.99, 32.87], [-9.39, 12.15, 32.44], [1.38, 3.46, 30.32], [-9.64, 14.28, 30.04], [-9.01, 11.8, 27.94], [-11.62, 13.75, 27.44], [-2.06, 1.7, 37.59], [-1.31, 8.94, 37.17], [-0.47, 6.5, 35.35], [-3.22, 8.21, 34.85], [-0.75, 8.6, 32.87], [0.67, 5.75, 32.44], [-2.76, 7.9, 30.43], [0.33, 7.85, 30.0], [1.18, 5.67, 27.93], [-1.9, 6.8, 27.5]], "relaxed_positions_A": [[-8.89, 13.32, 7.21], [-10.66, 14.91, 7.55], [-8.89, 12.2, 7.5], [-8.88, 11.06, 7.8], [-10.67, 14.53, 9.99], [-12.43, 10.69, 10.32], [-10.66, 13.43, 10.37], [-10.65, 12.32, 10.76], [-12.43, 10.2, 12.76], [-10.65, 11.84, 13.2], [-8.88, 14.59, 13.2], [-8.88, 13.49, 13.64], [-10.65, 11.35, 15.61], [-8.88, 13.0, 16.06], [-10.65, 15.74, 16.06], [-10.65, 14.64, 16.5], [-8.88, 12.5, 18.47], [-10.65, 14.15, 18.91], [-8.88, 11.4, 18.91], [-12.43, 10.31, 19.35], [-10.51, 13.62, 21.32], [-12.33, 9.79, 22.02], [-10.51, 12.55, 21.8], [-10.5, 11.48, 22.29], [-9.09, 15.7, 25.24], [-10.54, 11.37, 24.61], [-8.41, 14.78, 24.66], [-10.06, 13.94, 27.3], [-5.34, 7.84, 7.21], [-7.11, 9.43, 7.55], [-5.34, 6.71, 7.5], [-5.33, 5.57, 7.8], [-7.11, 9.05, 9.99], [-5.33, 10.69, 10.32], [-7.11, 7.95, 10.37], [-7.1, 6.84, 10.76], [-5.33, 10.2, 12.76], [-7.1, 6.36, 13.2], [-5.33, 9.1, 13.2], [-5.33, 8.01, 13.64], [-7.1, 5.87, 15.61], [-5.33, 7.51, 16.06], [-7.1, 10.25, 16.06], [-7.1, 9.16, 16.5], [-5.33, 7.02, 18.47], [-7.1, 8.66, 18.91], [-5.33, 5.92, 18.91], [-5.33, 10.31, 19.35], [-7.11, 8.06, 21.36], [-5.25, 9.76, 21.69], [-7.06, 7.0, 21.86], [-7.01, 5.94, 22.37], [-5.19, 8.86, 23.87], [-7.09, 5.15, 24.68], [-5.8, 8.28, 24.65], [-6.41, 7.67, 25.49], [-8.89, 7.84, 7.21], [-10.66, 9.43, 7.55], [-5.34, 12.2, 7.5], [-5.33, 11.06, 7.8], [-10.67, 9.05, 9.99], [-8.88, 10.69, 10.32], [-7.11, 13.43, 10.37], [-7.1, 12.32, 10.76], [-8.88, 10.2, 12.76], [-7.1, 11.84, 13.2], [-8.88, 9.1, 13.2], [-8.88, 8.01, 13.64], [-7.1, 11.35, 15.61], [-8.88, 7.51, 16.06], [-10.65, 10.25, 16.06], [-10.65, 9.16, 16.5], [-8.88, 7.02, 18.47], [-10.65, 8.66, 18.91], [-5.33, 11.4, 18.91], [-8.88, 10.31, 19.35], [-10.54, 8.27, 21.37], [-8.73, 9.83, 21.75], [-6.99, 12.61, 21.63], [-7.0, 11.48, 21.93], [-8.54, 11.03, 26.03], [-7.42, 12.64, 24.19], [-7.47, 10.46, 25.35], [-9.8, 7.91, 26.08], [-1.79, 7.84, 7.21], [-3.56, 9.43, 7.55], [-1.79, 6.71, 7.5], [-1.78, 5.57, 7.8], [-3.56, 9.05, 9.99], [-5.33, 5.21, 10.32], [-3.56, 7.95, 10.37], [-3.55, 6.84, 10.76], [-5.33, 4.72, 12.76], [-3.55, 6.36, 13.2], [-1.78, 9.1, 13.2], [-1.78, 8.01, 13.64], [-3.55, 5.87, 15.61], [-1.78, 7.51, 16.06], [-3.55, 10.25, 16.06], [-3.55, 9.16, 16.5], [-1.78, 7.02, 18.47], [-3.55, 8.66, 18.91], [-1.78, 5.92, 18.91], [-5.33, 4.83, 19.35], [-3.5, 8.08, 21.27], [-5.23, 4.06, 22.15], [-3.51, 6.97, 21.63], [-3.52, 5.86, 22.02], [-1.44, 9.32, 24.64], [-3.72, 6.07, 24.35], [-2.22, 8.24, 25.25], [-3.06, 8.75, 26.23], [-12.44, 13.32, 7.21], [-0.01, 3.95, 7.55], [-12.44, 12.2, 7.5], [-12.44, 11.06, 7.8], [-0.01, 3.57, 9.99], [1.77, 5.21, 10.32], [-0.0, 2.47, 10.37], [0.0, 1.36, 10.76], [1.78, 4.72, 12.76], [0.0, 0.88, 13.2], [1.78, 3.62, 13.2], [-12.43, 13.49, 13.64], [0.0, 0.38, 15.61], [-12.43, 13.0, 16.06], [0.0, 4.77, 16.06], [0.0, 3.68, 16.5], [-12.43, 12.5, 18.47], [0.0, 3.18, 18.91], [-12.43, 11.4, 18.91], [1.78, 4.83, 19.35], [0.13, 2.68, 21.26], [1.92, 4.27, 21.99], [0.12, 1.56, 21.58], [0.11, 0.45, 21.96], [2.35, 4.43, 25.34], [0.58, 1.5, 24.08], [-12.16, 14.34, 24.62], [0.13, 1.93, 26.29], [-1.79, 2.36, 7.21], [-3.56, 3.95, 7.55], [1.77, 6.71, 7.5], [1.77, 5.57, 7.8], [-3.56, 3.57, 9.99], [-1.78, 5.21, 10.32], [-0.0, 7.95, 10.37], [0.0, 6.84, 10.76], [-1.78, 4.72, 12.76], [0.0, 6.36, 13.2], [-1.78, 3.62, 13.2], [-1.78, 2.53, 13.64], [0.0, 5.87, 15.61], [-1.78, 2.03, 16.06], [-3.55, 4.77, 16.06], [-3.55, 3.68, 16.5], [-1.78, 1.53, 18.47], [-3.55, 3.18, 18.91], [1.78, 5.92, 18.91], [-1.78, 4.83, 19.35], [-0.05, 7.8, 21.3], [-1.85, 4.07, 21.7], [-0.06, 6.77, 21.86], [-0.07, 5.74, 22.42], [-1.75, 2.63, 23.8], [-0.14, 4.58, 24.51], [-2.28, 2.24, 24.76], [-2.79, 1.93, 25.8], [-6.95, 6.16, 37.06], [-9.75, 7.91, 36.64], [-5.35, 10.95, 34.81], [-8.11, 12.67, 34.32], [-9.19, 7.57, 32.33], [-4.21, 10.21, 31.91], [-7.65, 12.39, 29.97], [-7.99, 6.81, 29.51], [-3.77, 9.82, 27.83], [-6.51, 11.61, 26.99], [-11.09, 10.72, 37.06], [-13.89, 12.48, 36.64], [-13.05, 10.04, 34.81], [-1.59, 0.8, 34.32], [-13.33, 12.14, 32.33], [-11.91, 9.3, 31.91], [-1.13, 0.66, 29.84], [-12.12, 11.43, 29.53], [-11.57, 9.01, 26.84], [-14.04, 10.81, 26.69], [-1.03, 4.33, 37.06], [-3.83, 6.09, 36.64], [-2.99, 3.64, 34.81], [-5.74, 5.36, 34.32], [-3.27, 5.75, 32.33], [-1.84, 2.9, 31.91], [-5.21, 5.1, 29.92], [-2.06, 4.96, 29.56], [-1.18, 2.8, 27.51], [-4.35, 3.84, 26.6], [-5.17, 8.9, 37.06], [-7.97, 10.65, 36.64], [-7.13, 8.21, 34.81], [-9.88, 9.93, 34.32], [-7.41, 10.31, 32.33], [-5.99, 7.47, 31.91], [-9.55, 9.58, 29.85], [-6.39, 9.51, 29.5], [-5.55, 7.0, 27.52], [-8.14, 8.9, 26.69], [-9.31, 13.46, 37.06], [-12.12, 15.22, 36.64], [-11.27, 12.78, 34.81], [0.18, 3.54, 34.32], [-11.56, 14.88, 32.33], [-10.13, 12.04, 31.91], [0.74, 3.37, 29.9], [-10.32, 14.31, 29.4], [-9.59, 11.82, 27.55], [-12.22, 13.73, 26.73], [-2.8, 1.59, 37.06], [-2.05, 8.83, 36.64], [-1.21, 6.39, 34.81], [-3.96, 8.1, 34.32], [-1.49, 8.49, 32.33], [-0.07, 5.64, 31.91], [-3.62, 7.76, 30.03], [-0.52, 7.7, 29.47], [0.4, 5.72, 27.46], [-2.58, 6.82, 27.22]], "largest_force_eV_per_A": 0.087}, "notes_on_the_results": {"warnings": ["The joined cell has rearranged, moving an atom of N in NaN₃ by 2.9 Å, and another search could end elsewhere.", "The crystals have begun to react or mix, and the values include that. These atoms have lost at least half of their shortest bonds to their own crystal, and are bonded to the other: 6 N of NaN₃ (from N to Zr).", "Relaxation hadn't settled in the joined cell (0.09 eV/Å)."]}, "run_times": ["structure search with the learned potential PET-MAD and D3 (228 atoms): 1,120 s on 16 vCPUs (AMD EPYC).", "r²SCAN+rVV10 potentials and edges of a bulk crystal in our DFT code (4 atoms): 3 s on 16 vCPUs (AMD EPYC).", "HSE06 band edges of a bulk crystal in our DFT code (4 atoms): 7 s on 16 vCPUs (AMD EPYC).", "r²SCAN+rVV10 relaxation of a slab in our DFT code, 5 runs (60 to 228 atoms): 167 to 3,890 s each on 16 vCPUs (AMD EPYC, Intel Xeon).", "r²SCAN+rVV10 single point of a slab in our DFT code (228 atoms): 225 s on 60 vCPUs (Intel Xeon).", "r²SCAN+rVV10 single point of a slab in our DFT code, 2 runs (60 to 168 atoms): 87 to 130 s each on 16 vCPUs (AMD EPYC, Intel Xeon)."]}